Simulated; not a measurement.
{"subject": "Diffusion of B along the (11-21)[1-100] symmetric tilt boundary of Ru (hcp)", "series": ["Solutes and the host's own atoms diffusing along the (11-21)[1-100] symmetric tilt boundary of Ru (hcp), in which the moving element changes", "Diffusion of B along grain boundaries of Ru (hcp), in which the boundary changes", "Diffusion of B along the (11-21)[1-100] symmetric tilt boundary of metals, in which the host changes"], "method": "Plane-wave PAW r²SCAN, at a cutoff of 450 eV, with no spin–orbit coupling, zero-point energy, tunnelling or entropy. The periodic cell has 160 sites and one defect, 9.4 Å from its images. Its size is fixed, as are the atoms at its second boundary, 12.9 Å away. The perfect crystal's cell has 96 sites, and meshes that are about as dense. A learned potential proposed the defect's forms and the hops between them, some of several atoms at once, within about 4.5 Å of the boundary. An optimiser of ours then relaxed on r²SCAN's forces the forms that might be lowest, and the forms and saddles of the lowest routes, aiming at 0.03 eV/Å, on 5 k-points and with a Gaussian smearing of 0.25 eV. Those runs had no spin. Hops in which atoms pass from site to site in a ring round the cell were left out. Each relaxed hop was traced from end to end, in steps that move no atom by more than about 1 Å, so a short one may have no points but its ends and its top. No frequencies were calculated. Each energy is a single point on 29 k-points, with a search for lower electronic states, extrapolated from a smearing of 0.15 eV. There the program solves a few k-points and interpolates to the rest, and the search's trials take a coarser mesh. The other methods are such single points on r²SCAN's deciding structures, on 29 k-points, scaled to their own volume of Ru: PBEsol (360 eV, lengths × 0.9954) and RPBE (360 eV, lengths × 1.0116). Lengths, charges and moments are r²SCAN's. A route is a chain of hops that carries B on without end, at least partly along the named direction, and its migration barrier is its highest point over that defect's lowest form. Each activation energy counts from the lowest state in its own cell, so where the boundary binds the mover it can have a higher one than the crystal and still carry more. An activation energy adds the cost of forming that defect from the lowest state of B in the same cell, with the host's atoms taken from or given to the perfect crystal. B was made to travel only as an interstitial.", "known_errors": "In random cases without a gap, a second search, twice as hard and on another potential, changed the easiest direction's value by 0.03 eV on average (2% of the mean value), and by over 0.1 eV in 4 of 32, and the other direction's by 0.02 eV on average (1% of the mean value), and by over 0.1 eV in 3 of 32. In tests, mostly of metals' grain boundaries, a new search in a cell of about twice the area changed the easiest direction's value by 0.15 eV on average (8% of the mean value), and by over 0.1 eV in 7 of 12, and the other direction's by 0.13 eV on average (6% of the mean value), and by over 0.1 eV in 3 of 11. One ordered boundary or interface at 0 K isn't a real one, which is more disordered and has many routes.", "lab_check": "This sort missed its lab check, of activation energies in metals. Differences between guests in one metal were off by 0.41 eV, or 148% of their measured size. Differences between metals' self-diffusion were off by 0.50 eV, or 54% of their measured size. Most guests' measurements are of the triple product, which includes segregation, and were compared with the route's top over the guest in the perfect crystal. The median of three of our higher-energy boundaries stood for a polycrystal. Each was taken in its easiest direction, though a real polycrystal needs the harder ones too.", "clean_boundary": {"method": "r²SCAN", "crystal": "hcp", "disorientation_deg": 35.21, "energy_J_m2": 0.995, "excess_volume_A": 0.05, "work_of_separation_J_m2": 6.13, "roomiest_hole_radius_A": 1.89, "roomiest_hole_radius_in_the_bulk_A": 1.89, "repeat_in_coincidence_cells": 1, "found_by": "A search of 2,897 trials on interatomic potentials, ranked by the learned PET-MAD, varied the grains' slide, the boundary's number of atoms and its repeat, at the crystal's composition. r²SCAN relaxed the lowest candidates, and this is the lowest of those that ended soundly, or the simplest that ties with it."}, "in_the_perfect_crystal": [{"defect": "B on a site", "searched": {"PET-MAD": {"starts": 5, "forms": 1}, "r²SCAN": {"forms": 1}}, "forms": [{"form": "A", "B": {"neighbours_A": {"Ru": [2.2, 2.2, 2.42, 2.43, 2.51, 2.52]}, "next_atom_beyond_those_A": 2.78, "Voronoi_volume_A3": 12.8, "from_the_nearest_Ru_site_A": 0.63, "Bader_charge_e": -0.16}, "over_the_lowest_form_eV": {"r²SCAN": 0.0}}], "lowest_form_over_the_lowest_state_of_B_here_eV": {"r²SCAN": 1.07, "PBEsol": 1.0, "RPBE": 1.1}}, {"defect": "B as an interstitial", "searched": {"PET-MAD": {"starts": 19, "forms": 2, "paths": 4}, "r²SCAN": {"forms": 1, "paths": 1}}, "forms": [{"form": "A", "B": {"neighbours_A": {"Ru": [2.01, 2.02, 2.02, 2.02, 2.02, 2.02]}, "next_atom_beyond_those_A": 3.33, "Voronoi_volume_A3": 8.2, "Bader_charge_e": -0.12}, "over_the_lowest_form_eV": {"r²SCAN": 0.0}}], "lowest_form_over_the_lowest_state_of_B_here_eV": {"r²SCAN": 0.0, "PBEsol": 0.0, "RPBE": 0.0}, "main_hops": [{"hop": 1, "between_forms": ["A", "A"], "atoms_that_move_A": [["B", 2.13]], "B_at_the_top": {"neighbours_A": {"Ru": [1.87, 1.87, 1.87]}, "next_atom_beyond_those_A": 2.62, "Voronoi_volume_A3": 9.5, "Bader_charge_e": 0.65}, "top_over_its_two_ends_eV": {"r²SCAN": [1.75, 1.75]}, "top_over_the_lowest_form_eV": {"r²SCAN": 1.75}}], "lowest_route_in_any_direction": {"hops_in_a_repeat": 2, "repeat_A": 4.26, "highest_hop": 1, "migration_barrier_eV": {"r²SCAN": 1.75, "PBEsol": 1.81, "RPBE": 1.67}}}], "at_the_boundary": [{"defect": "B on a site", "searched": {"PET-MAD": {"starts": 23, "forms": 8}, "r²SCAN": {"forms": 3}}, "forms": [{"form": "A", "B": {"height_A": 1.12, "neighbours_A": {"Ru": [2.26, 2.31, 2.32, 2.38, 2.53, 2.54, 2.57, 2.6, 2.83]}, "next_atom_beyond_those_A": 3.18, "Voronoi_volume_A3": 12.3, "from_the_nearest_Ru_site_A": 0.44, "Bader_charge_e": -0.19}, "over_the_lowest_form_eV": {"r²SCAN": 0.0}}], "lowest_form_over_the_lowest_state_of_B_here_eV": {"r²SCAN": 0.29, "PBEsol": 0.2, "RPBE": 0.38}}, {"defect": "B as an interstitial", "searched": {"PET-MAD": {"starts": 76, "forms": 14, "paths": 355}, "r²SCAN": {"forms": 4, "paths": 11, "further_tops_looked_at": 10}}, "forms": [{"form": "A", "B": {"height_A": 0.29, "neighbours_A": {"Ru": [1.95, 1.96, 2.05, 2.09, 2.13, 2.17]}, "next_atom_beyond_those_A": 3.06, "Voronoi_volume_A3": 8.8, "Bader_charge_e": -0.04}, "over_the_lowest_form_eV": {"r²SCAN": 0.0}}, {"form": "B", "B": {"height_A": 0.95, "neighbours_A": {"Ru": [1.98, 1.98, 2.04, 2.06, 2.09, 2.11]}, "next_atom_beyond_those_A": 3.15, "Voronoi_volume_A3": 8.6, "Bader_charge_e": -0.09}, "over_the_lowest_form_eV": {"r²SCAN": 0.07}}, {"form": "C", "B": {"height_A": 0.0, "neighbours_A": {"Ru": [1.93, 1.93, 2.06, 2.06]}, "next_atom_beyond_those_A": 2.35, "Voronoi_volume_A3": 9.1, "Bader_charge_e": 0.1}, "over_the_lowest_form_eV": {"r²SCAN": 0.29}}], "lowest_form_over_the_lowest_state_of_B_here_eV": {"r²SCAN": 0.0, "PBEsol": 0.0, "RPBE": 0.0}, "main_hops": [{"hop": 1, "between_forms": ["A", "A"], "atoms_that_move_A": [["B", 1.27]], "B_at_the_top": {"height_A": 0.09, "neighbours_A": {"Ru": [1.95, 2.0, 2.01, 2.01, 2.42, 2.43, 2.55, 2.56]}, "next_atom_beyond_those_A": 3.34, "Voronoi_volume_A3": 8.9, "Bader_charge_e": 0.02}, "top_over_its_two_ends_eV": {"r²SCAN": [0.2, 0.2]}, "top_over_the_lowest_form_eV": {"r²SCAN": 0.2}}, {"hop": 2, "between_forms": ["B", "C"], "atoms_that_move_A": [["B", 1.99]], "B_at_the_top": {"height_A": 0.57, "neighbours_A": {"Ru": [1.93, 1.94, 2.01, 2.04]}, "next_atom_beyond_those_A": 2.43, "Voronoi_volume_A3": 8.8, "Bader_charge_e": 0.06}, "top_over_its_two_ends_eV": {"r²SCAN": [0.32, 0.09]}, "top_over_the_lowest_form_eV": {"r²SCAN": 0.39}}, {"hop": 3, "between_forms": ["A", "B"], "atoms_that_move_A": [["B", 2.82]], "B_at_the_top": {"height_A": 1.22, "neighbours_A": {"Ru": [1.89, 1.9, 2.06, 2.2, 2.24, 2.45]}, "next_atom_beyond_those_A": 3.02, "Voronoi_volume_A3": 9.7, "Bader_charge_e": 0.16}, "top_over_its_two_ends_eV": {"r²SCAN": [1.12, 1.06]}, "top_over_the_lowest_form_eV": {"r²SCAN": 1.12}}, {"hop": 4, "between_forms": ["A", "B"], "atoms_that_move_A": [["B", 2.33]], "B_at_the_top": {"height_A": 1.23, "neighbours_A": {"Ru": [1.89, 1.9, 2.06, 2.2, 2.24, 2.44]}, "next_atom_beyond_those_A": 3.03, "Voronoi_volume_A3": 9.7, "Bader_charge_e": 0.16}, "top_over_its_two_ends_eV": {"r²SCAN": [1.13, 1.06]}, "top_over_the_lowest_form_eV": {"r²SCAN": 1.13}}, {"hop": 5, "between_forms": ["A", "B"], "atoms_that_move_A": [["B", 2.81]], "B_at_the_top": {"height_A": 0.43, "neighbours_A": {"Ru": [1.89, 1.94, 1.97, 2.1, 2.34]}, "next_atom_beyond_those_A": 2.72, "Voronoi_volume_A3": 9.8, "Bader_charge_e": 0.23}, "top_over_its_two_ends_eV": {"r²SCAN": [1.32, 1.25]}, "top_over_the_lowest_form_eV": {"r²SCAN": 1.32}}], "lowest_route_along_[1-100]": {"hops_in_a_repeat": 5, "repeat_A": {"[1-100]": 4.68, "[11-2-6]": 0.0}, "highest_hop": 4, "migration_barrier_eV": {"r²SCAN": 1.13, "PBEsol": 1.18, "RPBE": 1.07}}, "lowest_route_along_[11-2-6]": {"hops_in_a_repeat": 2, "repeat_A": {"[1-100]": 2.34, "[11-2-6]": 4.47}, "highest_hop": 5, "migration_barrier_eV": {"r²SCAN": 1.32, "PBEsol": 1.39, "RPBE": 1.26}}}], "result": {"in the perfect crystal": {"carried_in_r²SCAN_by": "B as an interstitial", "activation_energy_eV": {"r²SCAN": 1.75, "PBEsol": 1.81, "RPBE": 1.67}}, "along [1-100]": {"carried_in_r²SCAN_by": "B as an interstitial", "activation_energy_eV": {"r²SCAN": 1.13, "PBEsol": 1.18, "RPBE": 1.07}}, "along [11-2-6]": {"carried_in_r²SCAN_by": "B as an interstitial", "activation_energy_eV": {"r²SCAN": 1.32, "PBEsol": 1.39, "RPBE": 1.26}}, "segregation_energy_eV_negative_if_bound": {"r²SCAN": -0.35, "PBEsol": -0.35, "RPBE": -0.32}, "easiest_top_over_the_lowest_state_in_the_perfect_crystal_eV": {"r²SCAN": 0.78, "PBEsol": 0.83, "RPBE": 0.76}, "easiest_direction_less_the_perfect_crystal_eV": {"r²SCAN": -0.63, "PBEsol": -0.63, "RPBE": -0.59}, "agreement": "The methods agree on the sign. In r²SCAN, PBEsol and RPBE the activation energy is lower along the boundary. They span 0.04 eV, or 6% of the largest.", "with_the_segregation_energy_counted": {"about": "That difference plus the segregation energy is the change in the activation energy of the flux of B, while it's dilute and in equilibrium with the perfect crystal. A strongly bound one soon fills its sites, and then gains less.", "easiest_direction_less_the_perfect_crystal_eV": {"r²SCAN": -0.98, "PBEsol": -0.98, "RPBE": -0.91}, "agreement": "The methods agree on the sign. In r²SCAN, PBEsol and RPBE that flux has a lower activation energy along the boundary. They span 0.07 eV, or 7% of the largest."}, "log10_rates": {"about": "The common logarithm of (kT/h) exp(−E/kT), per second, with that activation energy as E. The prefactor is assumed, and entropies and correlation are left out, so it may be off by a few powers of ten.", "at_100_C": {"easiest direction": {"r²SCAN": -2.4, "PBEsol": -3.0, "RPBE": -1.6, "spread": 1.4}, "perfect crystal": {"r²SCAN": -10.7, "PBEsol": -11.6, "RPBE": -9.7, "spread": 1.9}}, "at_400_C": {"easiest direction": {"r²SCAN": 4.7, "PBEsol": 4.3, "RPBE": 5.1, "spread": 0.8}, "perfect crystal": {"r²SCAN": 0.0, "PBEsol": -0.4, "RPBE": 0.6, "spread": 1.0}}}}, "structures": {"of": "B as an interstitial, at the boundary, relaxed in r²SCAN", "cell_A": [[9.3673, 0.0, 0.0], [-4.6836, 8.9433, 0.0], [0.0, 0.0, 25.8807]], "boundary_at_z_A": 12.94, "symbols": "Ru Ru Ru Ru Ru Ru Ru Ru Ru Ru Ru Ru Ru Ru Ru Ru Ru Ru Ru Ru Ru Ru Ru Ru Ru Ru Ru Ru Ru Ru Ru Ru Ru Ru Ru Ru Ru Ru Ru Ru Ru Ru Ru Ru Ru Ru Ru Ru Ru Ru Ru Ru Ru Ru Ru Ru Ru Ru Ru Ru Ru Ru Ru Ru Ru Ru Ru Ru Ru Ru Ru Ru Ru Ru Ru Ru Ru Ru Ru Ru Ru Ru Ru Ru Ru Ru Ru Ru Ru Ru Ru Ru Ru Ru Ru Ru Ru Ru Ru Ru Ru Ru Ru Ru Ru Ru Ru Ru Ru Ru Ru Ru Ru Ru Ru Ru Ru Ru Ru Ru Ru Ru Ru Ru Ru Ru Ru Ru Ru Ru Ru Ru Ru Ru Ru Ru Ru Ru Ru Ru Ru Ru Ru Ru Ru Ru Ru Ru Ru Ru Ru Ru Ru Ru Ru Ru Ru Ru Ru Ru B", "lowest_form_A": [[2.34, 2.52, 0.0], [1.03, 0.38, 0.72], [0.16, 2.82, 1.34], [3.35, 0.81, 1.94], [1.33, 0.81, 23.94], [-0.16, 2.82, 24.54], [3.65, 0.38, 25.16], [0.0, 6.99, 0.0], [-1.31, 4.85, 0.72], [-2.18, 7.29, 1.34], [1.01, 5.28, 1.94], [-1.01, 5.28, 23.94], [-2.5, 7.29, 24.54], [1.31, 4.85, 25.16], [7.02, 2.52, 0.0], [5.72, 0.38, 0.72], [4.84, 2.82, 1.34], [8.03, 0.81, 1.94], [6.02, 0.81, 23.94], [4.53, 2.82, 24.54], [8.33, 0.38, 25.16], [4.68, 6.99, 0.0], [3.38, 4.85, 0.72], [2.5, 7.29, 1.34], [5.69, 5.28, 1.94], [3.68, 5.28, 23.94], [2.18, 7.29, 24.54], [5.99, 4.85, 25.16], [2.5, 3.23, 2.6], [0.98, 1.2, 3.24], [0.19, 3.66, 3.88], [3.32, 1.63, 4.53], [2.53, 4.07, 5.18], [0.98, 2.04, 5.82], [2.53, 0.01, 6.46], [3.33, 2.45, 7.08], [0.2, 0.43, 7.73], [0.99, 2.86, 8.38], [2.55, 0.84, 9.02], [-1.34, 3.29, 9.68], [0.18, 1.26, 10.32], [1.02, 3.68, 10.97], [2.5, 1.58, 11.59], [-1.28, 4.11, 12.22], [-0.03, 1.94, 12.93], [1.26, 4.1, 13.66], [2.02, 1.48, 14.42], [-1.01, 3.65, 14.89], [-0.2, 1.21, 15.59], [1.35, 3.25, 16.22], [2.13, 0.79, 16.88], [-0.98, 2.83, 17.5], [-0.2, 0.39, 18.15], [1.36, 2.42, 18.79], [2.15, -0.02, 19.44], [-0.98, 2.02, 20.06], [2.15, 4.06, 20.7], [1.37, 1.62, 21.36], [-0.19, 3.65, 22.0], [3.71, 1.2, 22.64], [2.18, 3.22, 23.28], [0.16, 7.7, 2.6], [-1.37, 5.68, 3.24], [-2.15, 8.13, 3.88], [0.97, 6.1, 4.53], [0.19, 8.54, 5.18], [-1.36, 6.51, 5.82], [0.19, 4.48, 6.46], [0.98, 6.92, 7.09], [-2.14, 4.89, 7.74], [-1.36, 7.34, 8.38], [0.2, 5.31, 9.04], [-3.68, 7.77, 9.66], [-2.17, 5.73, 10.31], [-1.32, 8.14, 10.98], [0.17, 6.13, 11.58], [-3.64, 8.57, 12.24], [-2.36, 6.43, 12.96], [-1.03, 8.57, 13.65], [-0.16, 6.13, 14.28], [-3.38, 8.05, 14.92], [-2.51, 5.69, 15.58], [-0.99, 7.72, 16.2], [-0.2, 5.27, 16.84], [-3.32, 7.3, 17.5], [-2.54, 4.86, 18.14], [-0.98, 6.9, 18.79], [-0.19, 4.46, 19.42], [-3.32, 6.49, 20.06], [-0.19, 8.53, 20.7], [-0.97, 6.09, 21.35], [-2.54, 8.12, 22.0], [1.36, 5.67, 22.64], [-0.16, 7.7, 23.28], [7.18, 3.23, 2.6], [5.66, 1.2, 3.24], [4.88, 3.66, 3.88], [8.0, 1.63, 4.53], [7.22, 4.07, 5.18], [5.66, 2.04, 5.82], [7.22, 0.02, 6.45], [8.01, 2.45, 7.09], [4.88, 0.42, 7.73], [5.66, 2.86, 8.39], [7.23, 0.83, 9.04], [3.33, 3.3, 9.66], [4.85, 1.26, 10.32], [5.72, 3.69, 10.96], [7.2, 1.67, 11.58], [3.44, 4.24, 12.09], [4.85, 1.96, 12.85], [6.04, 4.08, 13.68], [6.86, 1.63, 14.31], [3.69, 3.65, 14.94], [4.52, 1.21, 15.57], [6.03, 3.25, 16.2], [6.81, 0.8, 16.85], [3.7, 2.84, 17.49], [4.48, 0.39, 18.14], [6.04, 2.43, 18.79], [6.83, -0.01, 19.42], [3.7, 2.02, 20.06], [6.83, 4.05, 20.7], [6.05, 1.62, 21.35], [4.49, 3.65, 22.0], [8.39, 1.2, 22.64], [6.87, 3.22, 23.28], [4.84, 7.7, 2.6], [3.32, 5.68, 3.24], [2.54, 8.13, 3.88], [5.66, 6.1, 4.53], [4.88, 8.55, 5.18], [3.32, 6.52, 5.82], [4.88, 4.48, 6.45], [5.66, 6.92, 7.09], [2.54, 4.89, 7.73], [3.32, 7.34, 8.38], [4.89, 5.32, 9.03], [0.98, 7.77, 9.67], [2.49, 5.75, 10.28], [3.36, 8.15, 10.99], [4.91, 6.19, 11.55], [1.07, 8.57, 12.21], [2.29, 6.43, 12.96], [3.63, 8.54, 13.66], [4.51, 6.07, 14.24], [1.32, 8.12, 14.9], [2.17, 5.7, 15.56], [3.69, 7.71, 16.2], [4.49, 5.29, 16.86], [1.36, 7.3, 17.49], [2.15, 4.87, 18.15], [3.7, 6.9, 18.79], [4.49, 4.46, 19.42], [1.36, 6.5, 20.06], [4.49, 8.53, 20.7], [3.71, 6.09, 21.35], [2.15, 8.12, 22.0], [6.05, 5.67, 22.64], [4.52, 7.7, 23.28], [2.91, 2.75, 13.23]], "top_of_the_easiest_route_A": [[2.34, 2.52, 0.0], [1.03, 0.38, 0.72], [0.16, 2.82, 1.34], [3.35, 0.81, 1.94], [1.33, 0.81, 23.94], [-0.16, 2.82, 24.54], [3.65, 0.38, 25.16], [0.0, 6.99, 0.0], [-1.31, 4.85, 0.72], [-2.18, 7.29, 1.34], [1.01, 5.28, 1.94], [-1.01, 5.28, 23.94], [-2.5, 7.29, 24.54], [1.31, 4.85, 25.16], [7.02, 2.52, 0.0], [5.72, 0.38, 0.72], [4.84, 2.82, 1.34], [8.03, 0.81, 1.94], [6.02, 0.81, 23.94], [4.53, 2.82, 24.54], [8.33, 0.38, 25.16], [4.68, 6.99, 0.0], [3.38, 4.85, 0.72], [2.5, 7.29, 1.34], [5.69, 5.28, 1.94], [3.68, 5.28, 23.94], [2.18, 7.29, 24.54], [5.99, 4.85, 25.16], [2.49, 3.23, 2.6], [0.96, 1.2, 3.24], [0.18, 3.65, 3.87], [3.3, 1.62, 4.53], [2.51, 4.06, 5.18], [0.95, 2.03, 5.82], [2.51, -0.0, 6.46], [3.29, 2.44, 7.1], [0.17, 0.4, 7.74], [0.94, 2.84, 8.36], [2.5, 0.82, 9.04], [-1.41, 3.25, 9.66], [0.14, 1.24, 10.31], [0.96, 3.66, 10.92], [2.47, 1.64, 11.6], [-1.4, 4.05, 12.12], [0.0, 1.99, 12.91], [0.79, 4.45, 13.31], [2.18, 1.54, 14.29], [-1.0, 3.66, 14.9], [-0.13, 1.24, 15.56], [1.38, 3.26, 16.21], [2.15, 0.82, 16.85], [-0.94, 2.86, 17.48], [-0.17, 0.4, 18.14], [1.4, 2.44, 18.78], [2.18, 0.0, 19.43], [-0.95, 2.03, 20.06], [2.17, 4.07, 20.7], [1.38, 1.63, 21.35], [-0.18, 3.65, 22.0], [3.72, 1.2, 22.64], [2.19, 3.23, 23.28], [0.15, 7.7, 2.6], [-1.38, 5.67, 3.24], [-2.16, 8.12, 3.88], [0.96, 6.09, 4.53], [0.17, 8.53, 5.18], [-1.39, 6.5, 5.82], [0.16, 4.47, 6.45], [0.95, 6.91, 7.09], [-2.18, 4.88, 7.73], [-1.4, 7.32, 8.38], [0.16, 5.29, 9.02], [-3.74, 7.73, 9.69], [-2.21, 5.71, 10.3], [-1.36, 8.14, 10.97], [0.11, 6.12, 11.54], [-3.66, 8.57, 12.22], [-2.31, 6.43, 12.9], [-1.04, 8.59, 13.64], [-0.26, 6.29, 14.38], [-3.36, 8.1, 14.9], [-2.49, 5.72, 15.58], [-0.99, 7.79, 16.27], [-0.17, 5.3, 16.84], [-3.3, 7.32, 17.5], [-2.5, 4.89, 18.15], [-0.95, 6.92, 18.79], [-0.16, 4.47, 19.42], [-3.3, 6.51, 20.06], [-0.17, 8.54, 20.71], [-0.96, 6.09, 21.35], [-2.52, 8.13, 22.0], [1.38, 5.67, 22.64], [-0.15, 7.7, 23.28], [7.18, 3.23, 2.6], [5.65, 1.2, 3.24], [4.86, 3.65, 3.88], [7.98, 1.62, 4.53], [7.2, 4.06, 5.18], [5.64, 2.03, 5.82], [7.19, -0.0, 6.46], [7.98, 2.43, 7.08], [4.85, 0.4, 7.73], [5.62, 2.84, 8.38], [7.19, 0.82, 9.03], [3.28, 3.27, 9.69], [4.82, 1.24, 10.31], [5.61, 3.65, 10.96], [7.14, 1.63, 11.6], [3.29, 4.07, 12.29], [4.74, 1.95, 12.9], [6.02, 4.11, 13.64], [6.86, 1.66, 14.3], [3.94, 3.65, 15.02], [4.58, 1.22, 15.58], [6.14, 3.26, 16.26], [6.87, 0.8, 16.84], [3.75, 2.84, 17.51], [4.53, 0.41, 18.16], [6.08, 2.44, 18.79], [6.86, 0.0, 19.42], [3.73, 2.04, 20.07], [6.85, 4.07, 20.71], [6.07, 1.62, 21.35], [4.5, 3.65, 22.0], [8.4, 1.2, 22.64], [6.87, 3.23, 23.28], [4.83, 7.7, 2.6], [3.31, 5.67, 3.24], [2.52, 8.12, 3.88], [5.64, 6.09, 4.53], [4.86, 8.53, 5.18], [3.3, 6.5, 5.82], [4.85, 4.47, 6.46], [5.64, 6.91, 7.1], [2.5, 4.87, 7.73], [3.29, 7.32, 8.39], [4.84, 5.28, 9.04], [0.95, 7.74, 9.66], [2.49, 5.71, 10.32], [3.34, 8.13, 10.97], [4.79, 6.1, 11.62], [1.0, 8.55, 12.19], [2.43, 6.49, 12.86], [3.66, 8.6, 13.67], [4.54, 6.12, 14.27], [1.36, 8.14, 14.89], [2.19, 5.66, 15.47], [3.72, 7.73, 16.19], [4.53, 5.3, 16.87], [1.4, 7.3, 17.46], [2.17, 4.88, 18.13], [3.72, 6.91, 18.79], [4.52, 4.47, 19.43], [1.38, 6.51, 20.05], [4.51, 8.54, 20.7], [3.73, 6.1, 21.35], [2.16, 8.12, 22.0], [6.06, 5.67, 22.64], [4.53, 7.7, 23.28], [2.24, 3.6, 14.17]]}, "run_times": ["search for forms and paths on the learned potential PET-MAD, 18 runs (96 to 161 atoms): 2 to 548 s each on 8 vCPUs (AMD EPYC, Intel Xeon).", "search for forms and paths on the learned potential PET-MAD (161 atoms): 4,313 s on 16 vCPUs (AMD EPYC).", "r²SCAN relaxations of forms, paths and saddles in the DFT code, 26 runs (160 to 161 atoms): 86 to 2,519 s each on 16 vCPUs (AMD EPYC, AMD EPYC 9755, Intel Xeon, Intel Xeon 6975P-C).", "r²SCAN single point, with a search for lower electronic states, in the DFT code, 10 runs (160 to 161 atoms): 59 to 70 s each on one H100.", "PBEsol stresses of the perfect crystal, for its lattice, in the DFT code (2 atoms): 13 s on 16 vCPUs (AMD EPYC).", "PBEsol single point, with a search for lower electronic states, in the DFT code, 4 runs (160 to 161 atoms): 28 to 34 s each on one H100.", "RPBE stresses of the perfect crystal, for its lattice, in the DFT code (2 atoms): 13 s on 16 vCPUs (AMD EPYC).", "RPBE single point, with a search for lower electronic states, in the DFT code, 5 runs (160 to 161 atoms): 28 to 38 s each on one H100.", "PBEsol single point, with a search for lower electronic states, in the DFT code (160 atoms): 29 s on one H200.", "r²SCAN relaxations of forms, paths and saddles in the DFT code, 3 runs (96 to 97 atoms): 165 to 523 s each on 8 vCPUs (AMD EPYC, Intel Xeon).", "r²SCAN single point, with a search for lower electronic states, in the DFT code, 4 runs (96 to 97 atoms): 660 to 737 s each on 8 vCPUs (AMD EPYC).", "PBEsol single point, with a search for lower electronic states, in the DFT code, 4 runs (96 to 97 atoms): 238 to 326 s each on 8 vCPUs (AMD EPYC).", "RPBE single point, with a search for lower electronic states, in the DFT code, 4 runs (96 to 97 atoms): 251 to 402 s each on 8 vCPUs (AMD EPYC)."]}